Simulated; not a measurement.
{"formula": "Ba4GdIr3O12", "space_group": "C2/m", "property": "magnetic ground state among collinear orders", "method": {"name": "r²SCAN", "program": "The DFT code, and the DFT code for spin–orbit coupling, in r²SCAN's locally collinear form", "known_error": "On compounds whose moments are Gd's in our tests, it told rightly whether a magnet has a net moment or is an antiferromagnet in 74 of 88, and gave a net moment to 14 of the 68 antiferromagnets. Its competing phases and elements may have used any of our builds. Put on one zero, their energies agreed within 0.13 meV per atom in nine of ten, but about one magnetic run in fifty ended in another state."}, "notes": ["The moments are spins alone, and a site's is that within a sphere whose radius is about 0.4 of its atom's shortest bond. That holds only a third to three quarters of a 4d or 5d ion's spin.", "A label such as Ir2 counts that element's sites, in the structure's order.", "The values with spin–orbit coupling rest on a further run, with no atom moved and the spins started along c. All the others leave it out.", "Without a U, r²SCAN can turn an insulating oxide or halide with moments into a metal.", "The magnetic orders were compared without spin–orbit coupling, which is strong on Ir, and can change which is lowest.", "r²SCAN can give a metal moments that are too large, or that the real one lacks, and can choose the wrong order."], "caution": "Some of these results are doubtful; see the notes after them.", "values": {"magnetic_order": "antiferromagnetic", "kind_of_order_is_decided_in_this_method": null, "net_moment_μB_per_formula_unit": 0.0, "site_moments_μB": {"Gd": [6.81, -6.81], "Ir2": [0.46, -0.46], "O1": [0.12, -0.12], "O2": [0.07, -0.07], "O3": [0.08, -0.08], "O4": [0.04, -0.04]}, "with_spin_orbit": {"sizes_of_spin_moments_μB": {"Gd": 6.77, "Ir": {"from": 0.0, "to": 0.46}}}, "without_it_on_the_same_k_points": {"sizes_of_spin_moments_μB": {"Gd": 6.8, "Ir": {"from": 0.0, "to": 0.47}}}, "list_of_orders": [{"order": "the ground state's order (spins opposed in all of the Ir2–Ir2 pairs at 5.04 Å, none at 5.86 Å, none at 5.87 Å and all of the Gd–Ir2 pairs at 4.16 Å)", "energy_meV_per_magnetic_atom": -24}, {"order": "spins opposed in none of the Ir2–Ir2 pairs at 5.04 Å, none at 5.86 Å, none at 5.87 Å and all of the Gd–Ir2 pairs at 4.16 Å (0.4 μB on Ir)", "energy_meV_per_magnetic_atom": -16.6}, {"order": "spins opposed in all of the Ir2–Ir2 pairs at 5.04 Å, none at 5.86 Å, none at 5.87 Å and none of the Gd–Ir2 pairs at 4.16 Å", "energy_meV_per_magnetic_atom": -5.9}, {"order": "parallel spins (0.4 μB on Ir)", "energy_meV_per_magnetic_atom": 0}]}, "structure": {"cell": {"a": 10.185, "b": 5.927, "c": 10.513, "beta": 111.17}, "sites": [["Ba", "4i", 0.1284, 0, 0.3881], ["Ba", "4i", 0.2806, 0, 0.8553], ["Gd", "2a", 0, 0, 0], ["Ir", "2d", 0, 0.5, 0.5], ["Ir", "4i", 0.4243, 0, 0.2432], ["O", "4i", 0.233, 0, 0.1152], ["O", "4i", 0.3776, 0, 0.6145], ["O", "8j", 0.026, 0.2631, 0.8598], ["O", "8j", 0.1168, 0.2633, 0.6326]], "relaxed_in": "r²SCAN", "starting_structure": "a guess, made by putting other elements into another crystal's structure, and relaxing or resizing it with learned potentials"}, "ground_state": {"method": "r²SCAN", "program": "The DFT code, and the DFT code for spin–orbit coupling, in r²SCAN's locally collinear form", "energy_above_hull_meV_per_atom": 0}, "notes_on_the_results": {"notes": ["By their coarse meshes of k-points, the list's energies can be several meV off.", "Ir spins are opposed in all of the Ir2–Ir2 pairs at 5.05 Å and in none at 5.85 Å. Gd spins are parallel out to 10.25 Å, and opposed in all of the Gd–Gd pairs at 10.32 Å and in all at 10.51 Å. The spins form alternating (001) layers, 2.4 to 5.0 Å apart.", "This is the lowest state found from 12 collinear starts. The list's distances and energies, per magnetic atom, are from rougher runs with fewer k-points, on the structure relaxed from parallel spins. With the two compared states relaxed and with the full k-points, this state lies 25 meV per magnetic atom below parallel spins. The list leaves out further states, from −5.3 up. The atoms that count as magnetic here are all of the Gd and 2/3 of the Ir.", "The spins' common axis was held where it started, and another may be lower in energy.", "With spin–orbit coupling, Ir's spin density can point many ways within each atom, and r²SCAN has no unique form for that. The run with it takes the locally collinear form, which follows the spin's direction at each point. The gap and Ir's spin can depend strongly on that choice, and on the code. The projected form, which is the DFT code's default and takes only the spin along one axis, tends to give narrower gaps, and the multicollinear form wider ones. None is known to be the most accurate.", "The integral of the spin density's size, whatever its direction, is 9.37 μB per formula unit with the coupling and 9.46 without it."]}}